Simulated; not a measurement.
{"title": "Diffusion of F through Nb₂N, as an interstitial", "series": ["F in conducting nitrides, between the sites", "Light impurities in Nb₂N, between the sites"], "method": "Plane-wave PAW DFT in VASP 6.6.1, in a neutral periodic cell of the ideal crystal, of fixed size, with no spin–orbit coupling. The supercells have no spin, though PBEsol tested the guest's main structures for a moment. The learned potentials PET-OMat-S 1.0 and PET-MAD-S 1.6 proposed structures and shaped the optimiser's steps, and give none of the values. r²SCAN relaxed them with quicker settings: a coarse 2×2×2 k-mesh, a smearing of 0.2 eV, a cutoff of 400 eV, and softer PAW datasets, some with fewer semicore shells. Those also gave the guest's force constants, by central differences with the host held still. Its final energies are single points at 500 eV, with the recommended or harder datasets, on a 5×5×5 mesh in the coarse mesh's density (Harris's energy), extrapolated from a smearing of 0.1 eV to none. For those each structure was given any symmetry that it had within 0.1 Å, and stretched to those datasets' lattice, which was relaxed at 800 eV. r²SCAN+rVV10, PBEsol and RPBE gave single points at those structures on the coarse mesh, stretched to each one's own lattice (for r²SCAN+rVV10 only to first order, by the pressure), and take r²SCAN's correction for the mesh and its force constants. Each relaxed its own gases and elements.", "search": "Between them the potentials found 18 forms and tried 68 paths. r²SCAN's runs on those that could matter numbered 47 for single points, 5 for relaxations and 8 for searches for saddles. Each new saddle that converged was followed down to its ends. Twenty random cases were searched again, harder and from another seed but with the same potentials. They gave no path that was over 0.02 eV (1%) lower. The guest may push out a host atom that stays near, but the crystal has no other defect. In a real film, grain boundaries are often much faster than the lattice.", "definitions": "A migration barrier is the highest saddle of the lowest path found on which the guest can travel without end in those directions, over its lowest form. Directions are on the conventional cell's three axes. The diffusivity is a lone interstitial's, from harmonic transition-state theory for each hop found, summed over the crystal's network of them. It counts only the guest's own vibrations, and leaves out the host's, tunnelling, recrossing, expansion, melting and changes of phase. The theory fails where a barrier is under a few kT, and an error of 0.1 eV is 0.75 decades at 400 °C. The activation energy and D₀ are those of the tangent to ln D against 1/kT. The permeability is the interstitials' steady flux times a film's thickness, with 1 bar of each named gas on one side and no guest on the other. It assumes a dilute solution, surfaces in equilibrium with the gases, and that no compound of the guest forms, so under a reactive gas it's only a coefficient, to be scaled down to the guest's real activity. A relaxation volume is the defect's swelling of the crystal at a fixed shape: the rise in the cell's pressure times its volume, over the bulk modulus for an even scaling of the perfect crystal. A free crystal's can differ much where the crystal is anisotropic or its atoms shift under pressure, and a small one even in sign. The strain energy is roughly what the even swelling would release, and hasn't been taken off.", "known_errors": "We found no sound measurement for this sort of guest and host, so these values are unchecked. In tests, a still finer mesh moved barriers by up to 0.04 eV (3%) in eight cases, harder datasets at 600 eV by up to 0.01 eV (1%) in six, and a self-consistent density by as much in five. The fine mesh's own correction can be 0.2 eV (about 10%), so the path that the coarse one chose may not be quite the lowest. The cell's size wasn't tested. Relaxation volumes come from the coarse mesh, and were up to 12% off for five interstitials, and probably about 20% for copper's vacancy, though one doubtful test gave 50%. A hop that seemed to lie well under the highest had only one single point, which can miss its top.", "doubts": ["Some of these results are doubtful; see the notes after them."], "host": {"name": "Nb₂N", "structure": "ε-Fe₂N type, a hexagonal metal with half its octahedral holes filled", "space_group": "P-31m (162)", "r²SCAN lattice constants, Å": [5.302, 5.302, 4.974], "r²SCAN bulk modulus, under a uniform stretch with no relaxation, GPa": 272, "supercell": "108 sites, about 12 Å or more from their images", "formation energy, eV per atom": {"r²SCAN": -1.06, "r²SCAN+rVV10": -1.11, "PBEsol": -1.08, "RPBE": -0.82}, "r²SCAN mean Bader charges, e": {"Nb": 0.87, "N": -1.75}}, "traps": "In r²SCAN, the N vacancy binds this guest by 0.97 eV. In r²SCAN, the Nb vacancy binds this guest by 2.35 eV. Such traps lower the effective diffusivity, but not the steady permeation by interstitials.", "values": {"migration barrier within the (0 0 1) plane, eV": {"static": {"r²SCAN": 0.66, "r²SCAN+rVV10": 0.66, "PBEsol": 0.6, "RPBE": 0.53}, "with zero-point energies": {"r²SCAN": 0.61, "r²SCAN+rVV10": 0.62, "PBEsol": 0.55, "RPBE": 0.49}}, "migration barrier in all three dimensions, eV": {"static": {"r²SCAN": 1.33, "r²SCAN+rVV10": 1.35, "PBEsol": 1.38, "RPBE": 1.24}, "with zero-point energies": {"r²SCAN": 1.31, "r²SCAN+rVV10": 1.33, "PBEsol": 1.36, "RPBE": 1.22}}, "agreement": "r²SCAN, r²SCAN+rVV10, PBEsol and RPBE put the lowest static barrier from 0.53 to 0.66 eV, a spread of 20% of r²SCAN's value.", "diffusivity in the fastest direction": {"direction, in r²SCAN at 400 °C": "within the (0 0 1) plane", "log₁₀ D, with D in m²/s": {"100 °C": {"r²SCAN": -15.2, "r²SCAN+rVV10": -15.3, "PBEsol": -14.5, "RPBE": -13.5}, "400 °C": {"r²SCAN": -11.4, "r²SCAN+rVV10": -11.4, "PBEsol": -11.0, "RPBE": -10.5}, "800 °C": {"r²SCAN": -9.7, "r²SCAN+rVV10": -9.7, "PBEsol": -9.5, "RPBE": -9.1}}, "activation energy at 400 °C, eV": {"r²SCAN": 0.63, "r²SCAN+rVV10": 0.64, "PBEsol": 0.56, "RPBE": 0.5}, "log₁₀ D₀ at 400 °C, with D₀ in m²/s": {"r²SCAN": -6.6, "r²SCAN+rVV10": -6.7, "PBEsol": -6.8, "RPBE": -6.7}}, "diffusivity in the slowest direction": {"direction, in r²SCAN at 400 °C": "along [0 0 1]", "log₁₀ D, with D in m²/s": {"100 °C": {"r²SCAN": -24.2, "r²SCAN+rVV10": -24.5, "PBEsol": -24.9, "RPBE": -23.0}, "400 °C": {"r²SCAN": -16.3, "r²SCAN+rVV10": -16.5, "PBEsol": -16.8, "RPBE": -15.7}, "800 °C": {"r²SCAN": -12.7, "r²SCAN+rVV10": -12.8, "PBEsol": -13.0, "RPBE": -12.3}}, "activation energy at 400 °C, eV": {"r²SCAN": 1.31, "r²SCAN+rVV10": 1.33, "PBEsol": 1.34, "RPBE": 1.21}, "log₁₀ D₀ at 400 °C, with D₀ in m²/s": {"r²SCAN": -6.5, "r²SCAN+rVV10": -6.5, "PBEsol": -6.7, "RPBE": -6.6}}, "log₁₀ of the permeability in the fastest direction, in atoms m⁻¹ s⁻¹": {"under F₂": {"100 °C": {"r²SCAN": 20.0, "r²SCAN+rVV10": 21.0, "PBEsol": 14.5, "RPBE": 10.4}, "400 °C": {"r²SCAN": 18.9, "r²SCAN+rVV10": 19.4, "PBEsol": 15.8, "RPBE": 13.5}, "800 °C": {"r²SCAN": 18.4, "r²SCAN+rVV10": 18.8, "PBEsol": 16.5, "RPBE": 15.1}}, "under HF and H₂": {"100 °C": {"r²SCAN": -17.4, "r²SCAN+rVV10": -16.4, "PBEsol": -22.6, "RPBE": -25.3}, "400 °C": {"r²SCAN": -2.0, "r²SCAN+rVV10": -1.4, "PBEsol": -4.9, "RPBE": -6.4}, "800 °C": {"r²SCAN": 5.2, "r²SCAN+rVV10": 5.6, "PBEsol": 3.4, "RPBE": 2.4}}}}, "the lowest form, in r²SCAN": {"form": "The guest lies 1.57 Å from the nearest site, which is one of Nb.", "guest's nearest atoms' distances, Å": {"Nb": [2.06, 2.08, 2.15, 2.15], "N": [2.29, 2.5, 2.5]}, "guest's Bader charge, e": -0.83, "guest's Bader volume, Å³": 7.8, "quanta of the guest's vibrations, meV": [47, 53, 78], "relaxation volume, Å³": 8.3, "strain energy of the fixed cell, eV": 0.04, "atoms around the guest (x y z from it, Å)": "Nb 1.86 0.00 -0.89; Nb -0.39 0.00 2.05; Nb -1.28 -1.62 -0.62; Nb -1.28 1.62 -0.62; N -2.19 0.00 0.67; N 0.55 1.54 -1.89; N 0.55 -1.54 -1.89; Nb -0.32 0.00 -3.16; Nb 2.33 -1.53 1.85; Nb 2.33 1.53 1.85; N 3.30 0.00 0.65; Nb 1.44 3.06 -0.62; Nb 1.44 -3.06 -0.62"}, "the highest saddle for travel within the (0 0 1) plane, in r²SCAN": {"on a hop in which": "the guest moves 1.75 Å", "form": "The guest lies 1.72 Å from the nearest site, which is one of Nb.", "guest's nearest atoms' distances, Å": {"Nb": [2.12, 2.12, 2.34, 2.34], "N": [2.62, 2.62]}, "guest's Bader charge, e": -0.87, "guest's Bader volume, Å³": 8.6, "quanta of the guest's vibrations across the path, meV": [27, 62], "relaxation volume, Å³": 7.9, "strain energy of the fixed cell, eV": 0.04, "atoms around the guest (x y z from it, Å)": "Nb -0.15 -1.46 1.53; Nb -1.34 0.60 -1.53; Nb -0.24 1.95 1.28; Nb 1.56 -1.18 -1.28; N 0.64 0.38 -2.51; N 0.65 0.37 2.51; N 0.63 -2.70 -0.04; N -2.02 1.90 0.04; Nb 1.59 1.94 -1.30; Nb 2.48 0.40 1.30; Nb -2.95 0.34 1.23; Nb -1.18 -2.73 -1.23; N -2.05 -1.19 2.53; N -2.06 -1.18 -2.53"}, "path": {"about": "These hops can be repeated without end, with any steps between forms that differ by under 0.35 Å, which are taken to have no barrier and aren't listed. Energies here are r²SCAN's with the quicker settings, which can be 0.1 eV or more off, over form A, which is the lowest. A form with no energy wasn't fully relaxed in DFT, and its shape may be a learned potential's.", "forms": {"A": {"energy, eV": 0.0, "form": "The guest lies 1.57 Å from the nearest site, which is one of Nb.", "guest's nearest atoms' distances, Å": {"Nb": [2.06, 2.08, 2.15, 2.15], "N": [2.29, 2.5, 2.5]}}, "B": {"energy, eV": 0.15, "form": "The guest lies 2.17 Å from the nearest site, which is one of Nb.", "guest's nearest atoms' distances, Å": {"Nb": [2.3, 2.3, 2.3, 2.3, 2.3, 2.3], "N": [2.55, 2.55]}}}, "hops": [{"from": "A", "to": "B", "in which": "the guest moves 1.75 Å", "top, eV": 0.54}, {"from": "B", "to": "A", "in which": "the guest moves 1.75 Å", "top, eV": 0.54}]}, "notes_on_the_results": {"doubts": ["The hop that limits travel in all three dimensions has no final energy, so that barrier is rougher.", "The barrier of a further direction rests on a hop that DFT checked only by single points, as no descent from a saddle confirmed it. No path was found without that hop."]}, "run_times": ["a perfect crystal, relaxed in r²SCAN in VASP, 3 runs (1 to 9 atoms): 56 to 1,319 s each on 32 vCPUs (AMD EPYC, Intel Xeon).", "a perfect crystal, relaxed in PBEsol in VASP, 2 runs (1 to 9 atoms): 43 to 867 s each on 32 vCPUs (AMD EPYC).", "a perfect crystal, relaxed in RPBE in VASP, 2 runs (1 to 9 atoms): 41 to 990 s each on 32 vCPUs (AMD EPYC).", "a perfect crystal, relaxed in r²SCAN+rVV10 in VASP, 2 runs (1 to 9 atoms): 102 to 2,214 s each on 32 vCPUs (AMD EPYC, Intel Xeon).", "a reference gas, relaxed in r²SCAN in VASP, with its vibrations, 4 runs (2 atoms): 197 to 355 s each on 16 vCPUs (AMD EPYC, Intel Xeon).", "a reference gas, relaxed in PBEsol in VASP, with its vibrations, 4 runs (2 atoms): 131 to 195 s each on 16 vCPUs (AMD EPYC, Intel Xeon).", "a reference gas, relaxed in RPBE in VASP, with its vibrations, 4 runs (2 atoms): 90 to 185 s each on 16 vCPUs (AMD EPYC).", "a reference gas, relaxed in r²SCAN+rVV10 in VASP, with its vibrations, 4 runs (2 atoms): 550 to 1,448 s each on 16 vCPUs (AMD EPYC).", "single points in r²SCAN and r²SCAN+rVV10 in VASP, with Bader charges by critic2, and r²SCAN's levels on the fine mesh, 7 runs (108 to 109 atoms): 4,594 to 8,628 s each on 32 vCPUs (AMD EPYC, Intel Xeon).", "a PBEsol single point in VASP, on the coarse mesh, 7 runs (108 to 109 atoms): 628 to 1,605 s each on 16 vCPUs (AMD EPYC, Intel Xeon).", "a RPBE single point in VASP, on the coarse mesh, 7 runs (108 to 109 atoms): 891 to 1,727 s each on 16 vCPUs (AMD EPYC, Intel Xeon).", "a search for forms and paths with the learned potential PET-OMat-S 1.0, which only proposes structures (109 atoms): 939 s on 8 vCPUs (AMD EPYC).", "a search for forms and paths with the learned potential PET-MAD-S 1.6, which only proposes structures (109 atoms): 973 s on 8 vCPUs (Intel Xeon).", "the choice of the next runs, with any further paths from the learned potential PET-OMat-S 1.0, 15 runs: 1 to 78 s each on 4 vCPUs (AMD EPYC, Intel Xeon).", "a r²SCAN single point in VASP, to screen a proposed structure, 47 runs (109 atoms): 607 to 1,421 s each on 16 vCPUs (AMD EPYC, Intel Xeon).", "a r²SCAN relaxation in VASP, with the guest's force constants, 5 runs (109 atoms): 2,039 to 10,715 s each on 32 vCPUs (AMD EPYC, Intel Xeon).", "a r²SCAN search for a saddle in VASP, with the guest's force constants and a descent to its ends, 5 runs (109 atoms): 2,519 to 3,156 s each on 32 vCPUs (AMD EPYC, Intel Xeon).", "a r²SCAN search for a saddle in VASP, from an elastic band, with the guest's force constants and a descent to its ends, 3 runs (109 atoms): 16,177 to 25,833 s each on 32 vCPUs (AMD EPYC).", "PBEsol single points in VASP, with and without spin, 2 runs (109 atoms): 1,855 to 1,974 s each on 16 vCPUs (Intel Xeon)."]}